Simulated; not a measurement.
{"formula": "NaCeP2S6", "space_group": "P-1", "property": "refractive index and optical absorption", "method": {"name": "r²SCAN by independent particles, moved to HSE06's gap, without excitons, local fields, phonons or spin–orbit coupling", "program": "dft", "known_error": "We have no test on magnets, and in our tests on 54 other crystals with direct gaps over 1.2 eV, it missed the refractive index measured below the gap by 3% on average."}, "notes": ["Spin–orbit coupling, which is left out, splits a partly filled f shell, and may change the gap and this spectrum markedly.", "The onsets share the error of HSE06's gap. We have no test on such magnets, and in our tests on 44 magnetic insulators of 3d metals HSE06 missed the measured gap by 0.7 eV on average.", "Coordinates of k are in the reciprocal axes of the conventional cell.", "The remaining notes are on the crystal's structure and ground state.", "r²SCAN leaves the 4f electron of trivalent Ce at the Fermi level, which can make an insulator a metal. A partly filled 4f shell has several states in r²SCAN, and a calculation can end in one that is up to 0.1 eV per atom above the lowest.", "r²SCAN can choose the wrong magnetic order, or give one to a crystal that really has none."], "caution": "Some of these results are doubtful; see the notes after them.", "structure": {"cell": {"a": 7.051, "b": 7.322, "c": 9.31, "alpha": 87.42, "beta": 87.11, "gamma": 87.46}, "sites": [["Na", "2i", 0.0231, 0.0974, 0.2204], ["Ce", "2i", 0.4848, 0.6159, 0.25], ["P", "2i", 0.1423, 0.5399, 0.5324], ["P", "2i", 0.4362, 0.8935, 0.9373], ["S", "2i", 0.1272, 0.5369, 0.75], ["S", "2i", 0.1909, 0.7856, 0.4362], ["S", "2i", 0.2086, 0.8063, 0.0587], ["S", "2i", 0.3269, 0.3379, 0.4604], ["S", "2i", 0.3557, 0.3099, 0.0628], ["S", "2i", 0.3764, 0.0093, 0.7442]], "relaxed_in": "r²SCAN", "starting_structure": "a guess, made by putting other elements into another crystal's structure, and relaxing or resizing it with learned potentials"}, "values": {"refractive_index_at_long_wavelengths": 2.06, "electronic_permittivity": 4.26, "refractive_index_at_589_nm": 2.11, "refractive_index_at_589_nm_by_polarisation": {"at 47° from b": 2.03, "at 40° from a": 2.1, "at 34° from c": 2.19}, "birefringence_at_long_wavelengths": 0.153, "birefringence_at_589_nm": 0.163, "abbe_number": 33, "onset_of_direct_absorption_at_1_per_μm_eV": 3.63, "onset_above_band_gap_eV": 0.04, "onset_of_direct_absorption_at_10_per_μm_eV": 5.63, "direct_absorption_at_589_nm_per_μm": 0, "efficiency_of_an_ideal_solar_cell_0.5_μm_thick_by_direct_absorption_percent": 0.3}, "ground_state": {"method": "r²SCAN", "program": "dft", "energy_above_hull_meV_per_atom": 0, "magnetic_order": "ferromagnetic", "kind_of_order_is_decided_in_this_method": false}, "notes_on_the_results": {"notes": ["Every transition is moved up by 2.58 eV, which makes the least direct gap 3.60 eV, as in HSE06. That is also its band gap.", "The transition across r²SCAN's least direct gap, at the zone-boundary point k = (0.5, 0.5, 0), is forbidden or nearly so: its Kane energy 2|p|²/m is under 0.01 eV. The first transition at that point whose mean Kane energy is 1 eV or more lies 2.66 eV higher.", "Some polarisation reaches 1 per μm at 3.62 eV, but from 3.72 to 4.26 eV none does, and only at 4.81 eV do they all. The first polarisation lies at 30° from c and the last at 15° from b, 57° apart. In between, the strongest absorption falls back to 0.00 per μm, at 3.91 eV.", "Up to 11 eV, the mean ε₂, smoothed by 0.1 eV, has a peak of 7.2 at 8.3 eV.", "The shift exceeds the gap that it corrects, so the strength of the absorption near the edge is uncertain. Where that absorption is strong, the index is uncertain too, even at long wavelengths. In a magnet one shift for all transitions is crude, and those within an ion's own shell, which colour many such crystals, are missing. Local fields, which are strong in a molecule or a molecular ion, would lower the index most along its bonds, and can halve the birefringence. r²SCAN misplaces the f levels of Ce, so the transitions from or to them are unreliable.", "A weaker band lies below the main absorption, and the onset at 1 per μm may be either's.", "The remaining notes are on the crystal's structure and ground state.", "The magnetic order is undecided, since the lowest states are too close to rank with confidence.", "The gap depends on the order: in r²SCAN and on the same k-points, another state, with opposed spins and no net moment, has a gap that is 0.06 eV wider.", "Beside the open 4f shell of trivalent Ce, the gap in r²SCAN usually opens at the 4f levels, and one of this size was typically a third of HSE06's in our tests."]}, "run_times": {"this_property": ["HSE06 single point with band energies (20 atoms, 18 k-points, bands at 6 k-points, spin-polarised): 19 min on 16 vCPUs (Intel Xeon).", "r²SCAN single point with independent-particle optics (20 atoms, 80 k-points, 112 empty bands, k·p interpolation between the k-points, spin-polarised): 17 min on 32 vCPUs (Intel Xeon).", "r²SCAN single point with independent-particle optics (20 atoms, 80 k-points, 1 k-point for the optics, 54 empty bands, spin-polarised): 10 min on 16 vCPUs (Intel Xeon).", "Together these used 17 vCPU-hours."]}}